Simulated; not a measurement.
{"material": "R3m MoS₂(0001) on R-3m LaCuO₂(01-12)", "family": "junctions of semiconductors and insulators", "design": {"substrate": "LaCuO2", "film": "MoS2 R3m", "fit": 1}, "method": "One abrupt interface between two stoichiometric slabs in vacuum, at 0 K, with the film strained to the substrate. Each crystal was relaxed beforehand in r²SCAN+rVV10 in VASP. The learned potential PET-MAD ranked its faces and endings, and with D3 chose the arrangement, and but for a ferromagnet set the film's thinning and inner displacements and each slab's far face, which DFT holds as they are. r²SCAN+rVV10 in our DFT code (PAW, 480 eV, dipole correction) relaxed up to 6 Å on each side of the interface, and the same atoms of each slab alone, for up to three pairs of endings. The values are those of the pair with the highest work of separation less what its two cuts cost in the potential. Band edges are those of the unstrained bulk crystals in HSE06, plus any spin–orbit shift from r²SCAN in VASP, lined up by the atoms' potentials in each slab's middle, and followed to the interface along any field there.", "check_against_measurements": {"summary": "The valence offsets were compared with published measurements on 103 pairs, whatever face was measured, and the conduction offsets on 40, many of them derived from measured gaps. They were 0.91 and 0.93 eV off (root mean square). Half of the valence offsets were within 0.38 eV, but 19 missed by over 1 eV, and the worst by 3.9 eV. Sorted afterwards, those with a face that is said to be made neutral by a partly filled plane, or with a warning of a field, did no better than predicting no change, and those with a gap of over 6 eV were about 1.2 eV off. The work and the dipole are unchecked. About a fifth of the library was added after this comparison: most of its magnets, ordered alloys and semimetals, every crystal of over 24 atoms, and those with Pr, Nd or a noble gas.", "properties": {"valence offset": {"bar": "missed, with a mean error in a change of 0.92 eV, against a bar of 0.35 and 1.76 for predicting no change", "least_change_taken_as_resolved": "0.95 eV"}, "conduction offset": {"bar": "missed, with a mean error in a change of 0.70 eV, against a bar of 0.35 and 1.42 for predicting no change", "least_change_taken_as_resolved": "0.95 eV"}}}, "known_limit": "Our DFT code often warns that a k-mesh, which is shifted off Γ, lacks the crystal's symmetry. For 107 bulk crystals with that warning, the HSE06 gaps were within 0.1 eV of VASP's. Its effect on the slabs is untested.", "warnings": ["Nothing tests whether the two crystals would react, or whether this interface could be grown. Other faces, endings or oxygen contents can give very different values."], "substrate": {"formula": "LaCuO2", "space_group": "R-3m", "lattice_lengths_A": [3.832, 3.832, 16.906], "face": "(01-12)", "cells_in_the_ending": 1, "outer_planes_before_relaxing": "O, LaCu at 0.7 Å, O at 1.3 Å", "hse06_gap_eV": 3.82, "spin_orbit_coupling_included": true, "bare_ionisation_energy_eV": 5.32, "bare_electron_affinity_eV": 1.51}, "film": {"formula": "MoS2", "space_group": "R3m", "lattice_lengths_A": [3.178, 3.178, 18.608], "face": "(0001)", "cells_in_the_ending": 1, "outer_planes_before_relaxing": "S, Mo at 1.6 Å", "hse06_gap_eV": 1.41, "spin_orbit_coupling_included": true, "bare_ionisation_energy_eV": 5.7, "bare_electron_affinity_eV": 4.29}, "fit": "8 cells of MoS₂(0001) on 3 of LaCuO₂(01-12), with [1-210] along [01-1-1], in 69.6 Å² and 168 atoms; the film is strained by +4.4% and −4.7% in the plane and +0.7% along its normal", "values": {"valence_offset_eV": 0.05, "conduction_offset_eV": -2.36, "work_of_separation_J_per_m2": 0.43, "shortest_distance_across_A": 2.89, "interface_dipole_eV": 0.43, "alignment": "between types I and II, as the two valence edges are nearly level"}, "standard_errors": {}, "definitions": {"valence_offset_eV": "The film's valence edge less the substrate's.", "conduction_offset_eV": "The film's conduction edge less the substrate's.", "work_of_separation_J_per_m2": "The energy to part the interface into two relaxed slabs, with the film still strained.", "shortest_distance_across_A": "The shortest distance between an atom of the substrate and one of the film.", "interface_dipole_eV": "How far joining raises the film's levels against the substrate's, from where a common vacuum level puts them."}, "search": ["the learned potential PET-MAD, with D3's dispersion, relaxed 32 placings, and has a work of separation of 0.62 J/m² for this one", "LaCuO₂ ends, before relaxing and in one cell of its face, in O, LaCu at 0.7 Å, O at 1.3 Å", "MoS₂ ends, before relaxing and in one cell of its face, in S, Mo at 1.6 Å"], "other_endings": [], "bonding": "shortest distance across 2.89 Å (S–O, the film's atom first); contacts within 1.17 times their covalent radii and 0.7 Å of both atoms' shortest: S–La 5.7 per nm² at 3.21–3.56 Å", "structure": {"cell_A": [[0.0, 6.054, 0.0], [-11.496, 0.0, 0.0], [0.0, 0.0, 53.76]], "symbols": "O La Cu O O La Cu O O La Cu O O La Cu O O La Cu O O La Cu O O La Cu O O La Cu O O La Cu O O La Cu O O La Cu O O La Cu O O La Cu O O La Cu O O La Cu O O La Cu O O La Cu O O La Cu O S Mo S S Mo S S Mo S S Mo S S Mo S S Mo S S Mo S S Mo S S Mo S S Mo S S Mo S S Mo S S Mo S S Mo S S Mo S S Mo S S Mo S S Mo S S Mo S S Mo S S Mo S S Mo S S Mo S S Mo S S Mo S S Mo S S Mo S S Mo S S Mo S S Mo S S Mo S S Mo S", "substrate_atoms": 72, "positions_from_the_learned_potential_A": [[-7.66, 4.65, 6.6], [-5.74, 5.85, 7.08], [-7.66, 2.96, 7.17], [-3.83, 1.24, 7.68], [-5.74, 5.86, 9.43], [-7.66, 1.18, 10.07], [-5.74, 4.19, 10.1], [-5.75, 2.51, 10.74], [-7.66, 1.06, 12.51], [-5.75, 2.42, 13.17], [-7.66, 5.44, 13.17], [-3.83, 3.77, 13.82], [-5.75, 2.28, 15.6], [-7.66, 3.63, 16.25], [-5.75, 0.6, 16.25], [-5.75, 4.98, 16.91], [-7.67, 3.49, 18.65], [-5.76, 4.85, 19.37], [-7.66, 1.83, 19.36], [-3.84, 0.14, 20.0], [-5.76, 4.72, 21.73], [-7.68, 0.03, 22.44], [-5.76, 2.99, 22.17], [-5.76, 1.29, 22.65], [-3.83, 4.65, 6.6], [-1.91, 5.85, 7.08], [-3.83, 2.96, 7.17], [-11.49, 1.24, 7.68], [-1.91, 5.86, 9.43], [-3.83, 1.18, 10.07], [-1.91, 4.19, 10.1], [-1.92, 2.51, 10.74], [-3.83, 1.06, 12.51], [-1.92, 2.42, 13.17], [-3.83, 5.44, 13.17], [-0.0, 3.77, 13.82], [-1.92, 2.28, 15.6], [-3.83, 3.63, 16.25], [-1.92, 0.6, 16.25], [-1.92, 4.98, 16.91], [-3.84, 3.48, 18.65], [-1.93, 4.84, 19.35], [-3.84, 1.82, 19.34], [-0.02, 0.14, 19.95], [-1.93, 4.71, 21.71], [-3.84, 0.06, 22.43], [-1.92, 2.99, 22.16], [-1.92, 1.29, 22.64], [-11.49, 4.65, 6.6], [-9.58, 5.85, 7.08], [-11.49, 2.96, 7.17], [-7.66, 1.24, 7.68], [-9.57, 5.86, 9.43], [-11.5, 1.18, 10.07], [-9.58, 4.19, 10.1], [-9.58, 2.51, 10.74], [-11.5, 1.06, 12.51], [-9.58, 2.42, 13.17], [0.0, 5.44, 13.17], [-7.66, 3.77, 13.82], [-9.58, 2.28, 15.6], [0.0, 3.63, 16.25], [-9.58, 0.6, 16.25], [-9.58, 4.98, 16.91], [-11.49, 3.5, 18.65], [-9.58, 4.88, 19.35], [-0.0, 1.83, 19.32], [-7.65, 0.15, 20.01], [-9.58, 4.72, 21.7], [-0.02, 0.05, 22.36], [-9.58, 2.98, 22.09], [-9.6, 1.28, 22.52], [-3.13, 4.43, 47.16], [-1.24, 4.43, 45.6], [-3.13, 4.44, 44.05], [-4.17, 2.92, 41.01], [-2.27, 2.92, 39.45], [-4.16, 2.92, 37.9], [-2.25, 2.92, 34.77], [-3.23, 4.43, 33.21], [-2.25, 2.92, 31.65], [-3.24, 4.43, 28.62], [-1.35, 4.42, 27.05], [-3.25, 4.43, 25.5], [-0.26, 2.92, 47.16], [-9.86, 2.92, 45.6], [-0.25, 2.92, 44.05], [-1.29, 1.41, 41.01], [-10.89, 1.41, 39.45], [-1.29, 1.41, 37.9], [-10.87, 1.41, 34.77], [-0.35, 2.92, 33.21], [-10.87, 1.41, 31.65], [-0.38, 2.92, 28.61], [-9.98, 2.92, 27.06], [-0.37, 2.92, 25.5], [-3.13, 1.41, 47.16], [-1.24, 1.41, 45.6], [-3.13, 1.41, 44.05], [-4.17, 5.95, 41.01], [-2.27, 5.95, 39.45], [-4.16, 5.95, 37.9], [-2.25, 5.95, 34.77], [-3.23, 1.41, 33.21], [-2.25, 5.95, 31.65], [-3.25, 1.41, 28.62], [-1.36, 1.41, 27.06], [-3.27, 1.41, 25.52], [-0.26, 5.95, 47.16], [-9.86, 5.95, 45.6], [-0.25, 5.95, 44.05], [-1.29, 4.43, 41.01], [-10.89, 4.43, 39.45], [-1.29, 4.43, 37.9], [-10.87, 4.43, 34.77], [-0.35, 5.95, 33.21], [-10.87, 4.43, 31.65], [-0.38, 5.94, 28.61], [-9.96, 5.94, 27.07], [-0.36, 5.94, 25.53], [-8.88, 4.43, 47.16], [-6.98, 4.43, 45.6], [-8.88, 4.44, 44.05], [-9.91, 2.92, 41.01], [-8.02, 2.92, 39.45], [-9.91, 2.92, 37.9], [-8.0, 2.92, 34.77], [-8.98, 4.43, 33.21], [-8.0, 2.92, 31.65], [-9.0, 4.43, 28.63], [-7.1, 4.42, 27.08], [-8.98, 4.43, 25.5], [-6.0, 2.92, 47.16], [-4.11, 2.92, 45.6], [-6.0, 2.92, 44.05], [-7.04, 1.41, 41.01], [-5.14, 1.41, 39.45], [-7.04, 1.41, 37.9], [-5.12, 1.41, 34.77], [-6.1, 2.92, 33.21], [-5.12, 1.41, 31.65], [-6.12, 2.92, 28.64], [-4.24, 2.92, 27.07], [-6.13, 2.92, 25.52], [-8.88, 1.41, 47.16], [-6.98, 1.41, 45.6], [-8.88, 1.41, 44.05], [-9.91, 5.95, 41.01], [-8.02, 5.95, 39.45], [-9.91, 5.95, 37.9], [-8.0, 5.95, 34.77], [-8.98, 1.41, 33.21], [-8.0, 5.95, 31.65], [-9.0, 1.41, 28.63], [-7.09, 1.41, 27.08], [-8.97, 1.4, 25.53], [-6.0, 5.95, 47.16], [-4.11, 5.95, 45.6], [-6.0, 5.95, 44.05], [-7.04, 4.43, 41.01], [-5.14, 4.43, 39.45], [-7.04, 4.43, 37.9], [-5.12, 4.43, 34.77], [-6.1, 5.95, 33.21], [-5.12, 4.43, 31.65], [-6.12, 5.94, 28.64], [-4.23, 5.94, 27.07], [-6.13, 5.93, 25.53]], "relaxed_positions_A": [[-7.66, 4.65, 6.6], [-5.74, 5.85, 7.08], [-7.66, 2.96, 7.17], [-3.83, 1.24, 7.68], [-5.74, 5.86, 9.43], [-7.66, 1.18, 10.07], [-5.74, 4.19, 10.1], [-5.75, 2.51, 10.74], [-7.66, 1.06, 12.51], [-5.75, 2.42, 13.17], [-7.66, 5.44, 13.17], [-3.83, 3.77, 13.82], [-5.75, 2.28, 15.6], [-7.66, 3.63, 16.25], [-5.75, 0.6, 16.25], [-5.75, 4.98, 16.91], [-7.66, 3.5, 18.69], [-5.75, 4.85, 19.36], [-7.66, 1.84, 19.37], [-3.83, 0.16, 20.04], [-5.75, 4.71, 21.77], [-7.66, 0.07, 22.4], [-5.75, 3.01, 22.29], [-5.74, 1.32, 22.82], [-3.83, 4.65, 6.6], [-1.91, 5.85, 7.08], [-3.83, 2.96, 7.17], [-11.49, 1.24, 7.68], [-1.91, 5.86, 9.43], [-3.83, 1.18, 10.07], [-1.91, 4.19, 10.1], [-1.92, 2.51, 10.74], [-3.83, 1.06, 12.51], [-1.92, 2.42, 13.17], [-3.83, 5.44, 13.17], [0.0, 3.77, 13.82], [-1.92, 2.28, 15.6], [-3.83, 3.63, 16.25], [-1.92, 0.6, 16.25], [-1.92, 4.98, 16.91], [-3.84, 3.49, 18.69], [-1.93, 4.83, 19.35], [-3.84, 1.83, 19.38], [-0.01, 0.15, 19.97], [-1.93, 4.7, 21.76], [-3.83, 0.06, 22.42], [-1.92, 3.0, 22.29], [-1.9, 1.3, 22.8], [-11.49, 4.65, 6.6], [-9.58, 5.85, 7.08], [-11.49, 2.96, 7.17], [-7.66, 1.24, 7.68], [-9.57, 5.86, 9.43], [-11.5, 1.18, 10.07], [-9.58, 4.19, 10.1], [-9.58, 2.51, 10.74], [-11.5, 1.06, 12.51], [-9.58, 2.42, 13.17], [0.0, 5.44, 13.17], [-7.66, 3.77, 13.82], [-9.58, 2.28, 15.6], [0.0, 3.63, 16.25], [-9.58, 0.6, 16.25], [-9.58, 4.98, 16.91], [-11.49, 3.5, 18.68], [-9.57, 4.86, 19.34], [-0.0, 1.83, 19.33], [-7.65, 0.17, 20.03], [-9.57, 4.72, 21.74], [-0.01, 0.07, 22.34], [-9.59, 3.01, 22.24], [-9.6, 1.31, 22.72], [-3.06, 4.43, 47.23], [-1.16, 4.43, 45.67], [-3.06, 4.43, 44.11], [-4.09, 2.92, 41.08], [-2.2, 2.92, 39.52], [-4.09, 2.92, 37.96], [-2.18, 2.92, 34.83], [-3.16, 4.43, 33.27], [-2.18, 2.92, 31.72], [-3.24, 4.43, 28.62], [-1.36, 4.42, 27.06], [-3.26, 4.43, 25.5], [-0.19, 2.92, 47.23], [-9.79, 2.92, 45.67], [-0.18, 2.92, 44.11], [-1.22, 1.4, 41.08], [-10.82, 1.4, 39.52], [-1.22, 1.4, 37.96], [-10.8, 1.4, 34.83], [-0.28, 2.92, 33.27], [-10.8, 1.4, 31.72], [-0.38, 2.92, 28.62], [-9.98, 2.92, 27.07], [-0.37, 2.92, 25.49], [-3.06, 1.4, 47.23], [-1.16, 1.4, 45.67], [-3.06, 1.41, 44.11], [-4.09, 5.94, 41.08], [-2.2, 5.94, 39.52], [-4.09, 5.94, 37.96], [-2.18, 5.94, 34.83], [-3.16, 1.4, 33.27], [-2.18, 5.94, 31.72], [-3.25, 1.41, 28.62], [-1.37, 1.41, 27.06], [-3.27, 1.41, 25.52], [-0.19, 5.94, 47.23], [-9.79, 5.94, 45.67], [-0.18, 5.95, 44.11], [-1.22, 4.43, 41.08], [-10.82, 4.43, 39.52], [-1.22, 4.43, 37.96], [-10.8, 4.43, 34.83], [-0.28, 5.94, 33.27], [-10.8, 4.43, 31.72], [-0.39, 5.95, 28.61], [-9.97, 5.95, 27.09], [-0.37, 5.95, 25.52], [-8.81, 4.43, 47.23], [-6.91, 4.43, 45.67], [-8.8, 4.43, 44.11], [-9.84, 2.92, 41.08], [-7.95, 2.92, 39.52], [-9.84, 2.92, 37.96], [-7.93, 2.92, 34.83], [-8.9, 4.43, 33.27], [-7.92, 2.92, 31.72], [-9.01, 4.43, 28.64], [-7.11, 4.42, 27.11], [-8.99, 4.44, 25.52], [-5.93, 2.92, 47.23], [-4.04, 2.92, 45.67], [-5.93, 2.92, 44.11], [-6.97, 1.4, 41.08], [-5.07, 1.4, 39.52], [-6.97, 1.4, 37.96], [-5.05, 1.4, 34.83], [-6.03, 2.92, 33.27], [-5.05, 1.4, 31.72], [-6.12, 2.92, 28.66], [-4.25, 2.92, 27.07], [-6.14, 2.92, 25.53], [-8.81, 1.4, 47.23], [-6.91, 1.4, 45.67], [-8.8, 1.41, 44.11], [-9.84, 5.94, 41.08], [-7.95, 5.94, 39.52], [-9.84, 5.94, 37.96], [-7.93, 5.94, 34.83], [-8.9, 1.4, 33.27], [-7.92, 5.94, 31.72], [-9.0, 1.41, 28.65], [-7.1, 1.41, 27.1], [-8.98, 1.41, 25.55], [-5.93, 5.94, 47.23], [-4.04, 5.94, 45.67], [-5.93, 5.95, 44.11], [-6.97, 4.43, 41.08], [-5.07, 4.43, 39.52], [-6.97, 4.43, 37.96], [-5.05, 4.43, 34.83], [-6.03, 5.94, 33.27], [-5.05, 4.43, 31.72], [-6.12, 5.94, 28.65], [-4.24, 5.94, 27.08], [-6.14, 5.93, 25.54]], "largest_force_eV_per_A": 0.052}, "run_times": ["structure search with the learned potential PET-MAD and D3 (168 atoms): 201 s on 16 vCPUs (AMD EPYC).", "r²SCAN+rVV10 potentials and edges of a bulk crystal in our DFT code, 2 runs (3 to 4 atoms): 9 s each on 16 vCPUs (AMD EPYC, Intel Xeon).", "HSE06 band edges of a bulk crystal in our DFT code, 2 runs (3 to 4 atoms): 7 to 17 s each on 16 vCPUs (AMD EPYC).", "r²SCAN+rVV10 relaxation of a slab in our DFT code, 3 runs (72 to 168 atoms): 74 to 921 s each on 16 vCPUs (AMD EPYC).", "r²SCAN+rVV10 single point of a slab in our DFT code, 3 runs (72 to 168 atoms): 40 to 280 s each on 16 vCPUs (AMD EPYC)."]}